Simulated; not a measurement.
{"formula": "Ba20Ta8O39", "space_group": "C2", "property": "magnetic ground state among collinear orders", "method": {"name": "r²SCAN", "program": "dft", "known_error": "On oxides and halides that come out as metals without a U in our tests, it told rightly whether a magnet has a net moment or is an antiferromagnet in 25 of 44, and gave moments to 32 of 38 that have no magnetic order. Its competing phases and elements may have used any of our builds. Put on one zero, their energies agreed within 0.13 meV per atom in nine of ten, but about one magnetic run in fifty ended in another state."}, "notes": ["The moments are spins alone, and a site's is that within a sphere whose radius is about 0.4 of its atom's shortest bond.", "A label such as Ta2 counts that element's sites, in the structure's order.", "Without a U, r²SCAN can turn an insulating oxide or halide with moments into a metal.", "r²SCAN can give a metal moments that are too large, or that the real one lacks, and can choose the wrong order."], "caution": "Some of these results are doubtful; see the notes after them.", "structure": {"cell": {"a": 10.736, "b": 6.029, "c": 35.146, "beta": 93.52}, "sites": [["Ba", "4c", 0.0109, 0.0063, 0.5937], ["Ba", "4c", 0.044, 0.5069, 0.1195], ["Ba", "4c", 0.0593, 0.4966, 0.2256], ["Ba", "4c", 0.113, 0.0036, 0.8292], ["Ba", "4c", 0.1276, 0.9948, 0.9354], ["Ba", "4c", 0.1384, 0.5038, 0.3361], ["Ba", "4c", 0.1718, 0.506, 0.5352], ["Ba", "4c", 0.1894, 0.5, 0.6444], ["Ba", "4c", 0.203, 0.9971, 0.0457], ["Ba", "4c", 0.23, 0.0007, 0.2449], ["Ta", "2a", 0, 0.4328, 0], ["Ta", "2b", 0, 1.0048, 0.5], ["Ta", "4c", 0.0665, 0.9373, 0.7099], ["Ta", "4c", 0.1561, 0.5061, 0.4354], ["Ta", "4c", 0.2153, 0.0034, 0.1452], ["O", "2a", 0, 0.1123, 0], ["O", "4c", 0.0021, 0.5073, 0.597], ["O", "4c", 0.0199, 0.0811, 0.7548], ["O", "4c", 0.0443, 0.5816, 0.9553], ["O", "4c", 0.0584, 0.0555, 0.1124], ["O", "4c", 0.0651, 0.6177, 0.71], ["O", "4c", 0.079, 0.7526, 0.469], ["O", "4c", 0.0792, 0.2569, 0.4687], ["O", "4c", 0.1108, 0.9213, 0.3099], ["O", "4c", 0.124, 0.7936, 0.1781], ["O", "4c", 0.114, 0.0868, 0.6654], ["O", "4c", 0.1276, 0.4516, 0.8223], ["O", "4c", 0.1725, 1.0054, 0.5324], ["O", "4c", 0.1743, 0.2524, 0.1798], ["O", "4c", 0.1788, 0.4113, 0.0181], ["O", "4c", 0.1957, 0.7118, 0.8875], ["O", "4c", 0.2201, 0.2746, 0.4023], ["O", "4c", 0.2185, 0.7413, 0.4032], ["O", "4c", 0.2419, 0.2507, 0.8892], ["O", "4c", 0.2453, 0.9159, 0.7281]], "relaxed_in": "r²SCAN", "starting_structure": "a guess, made by putting other elements into another crystal's structure, and relaxing or resizing it with learned potentials"}, "values": {"magnetic_order": "antiferromagnetic", "kind_of_order_is_decided_in_this_method": true, "net_moment_μB_per_formula_unit": 0.0, "site_moments_μB": {"Ta2": [0.3, -0.3]}, "with_spin_orbit": {"sizes_of_spin_moments_μB": {"Ta": {"from": 0.0, "to": 0.26}}}, "without_it_on_the_same_k_points": {"sizes_of_spin_moments_μB": {"Ta": {"from": 0.0, "to": 0.3}}}, "list_of_orders": [{"order": "the ground state's order (spins opposed in none of the Ta2–Ta2 pairs at 6.03 Å, all at 6.16 Å and none at 35.15 Å)", "energy_meV_per_magnetic_atom": -19.2}, {"order": "spins opposed in all of the Ta2–Ta2 pairs at 6.03 Å, half at 6.16 Å and none at 35.15 Å", "energy_meV_per_magnetic_atom": -9.4}, {"order": "parallel spins", "energy_meV_per_magnetic_atom": 0}, {"order": "spins opposed in none of the Ta2–Ta2 pairs at 6.03 Å, none at 6.16 Å and all at 35.15 Å", "energy_meV_per_magnetic_atom": 0.0}]}, "ground_state": {"method": "r²SCAN", "program": "dft", "energy_above_hull_meV_per_atom": 10}, "notes_on_the_results": {"notes": ["The values with spin–orbit coupling rest on a further run, with no atom moved and the spins started along c. All the others leave it out. A first run with the coupling lost most or all of the spin moments, or their order, so the values with it are from a repeat, which started from larger moments and ended lower in energy.", "By their coarse meshes of k-points, the list's energies can be several meV off.", "Spins are parallel out to 6.03 Å, and opposed in all of the Ta2–Ta2 pairs at 6.16 Å. The spins form alternating (100) layers, 5.4 Å apart.", "This is the lowest state found from seven collinear starts. The list's distances and energies, per magnetic atom, are from rougher runs with fewer k-points, on the structure relaxed from parallel spins. With the full k-points, and relaxed only where that promised a gain, this state lies 12.9 meV per magnetic atom below parallel spins. Relaxing this order promised next to no gain, so its structure is the one to which the parallel start relaxed. The list leaves out the state without moments, which lies at +36. The atoms that count as magnetic here are 1/8 of the Ta.", "The ground state's Fermi level lies about 0.8 eV above a gap of about 3.1 eV, with 4 electrons between them for every 134 atoms."]}}